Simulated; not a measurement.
{"formula": "Pt5Be4Zn", "space_group": "P4/mmm", "property": "plasma frequency and Fermi velocity", "method": {"name": "r²SCAN", "program": "The DFT code and BoltzTraP2 26.3.1", "known_error": "In our tests on 28 metals, its plasma frequencies missed the measured ones by 13% in the median and were mostly too high, most of all in the magnets Fe and FeSn, at 1.7 and 2.6 times the measured."}, "notes": ["BoltzTraP2 interpolated the bands from 429 irreducible k-points. The sums over the Fermi surface are at 300 K, without spin–orbit coupling. The plasma frequency is Drude's, unscreened. All electrons are taken to have one mean free path λ, which isn't calculated. Correlations that make electrons heavier are left out."], "values": {"plasma_frequency_eV": 6.68, "rms_fermi_velocity_1e5_m_per_s": 11.6, "resistivity_times_mean_free_path_1e-16_ohm_m2": 13.9, "lowest_plasma_frequency_eV": 6.34, "highest_plasma_frequency_eV": 7.31, "resistivity_times_mean_free_path_along_best_axis_1e-16_ohm_m2": 10.9, "resistivity_times_mean_free_path_along_worst_axis_1e-16_ohm_m2": 16.2}, "structure": {"cell": {"a": 2.79, "c": 15.309}, "sites": [["Pt", "1a", 0, 0, 0], ["Pt", "2g", 0, 0, 0.1878], ["Pt", "2g", 0, 0, 0.3776], ["Be", "2h", 0.5, 0.5, 0.0957], ["Be", "2h", 0.5, 0.5, 0.2881], ["Zn", "1d", 0.5, 0.5, 0.5]], "relaxed_in": "r²SCAN", "starting_structure": "a guess, made by putting other elements into another crystal's structure, and relaxing or resizing it with learned potentials"}, "ground_state": {"method": "r²SCAN", "program": "dft", "energy_above_hull_meV_per_atom": 0, "magnetic_order": "none"}, "notes_on_the_results": {"notes": ["The plasma frequency is 6.34 eV in the ab plane and 7.31 along c, with a root mean square of 6.68. On their own k-mesh, these sums have 0.15 states per eV and atom at the Fermi level.", "The resistivity times λ is 16.2 × 10⁻¹⁶ Ω m² in the ab plane and 10.9 along c, with a harmonic mean of 13.9."]}, "run_times": {"this_property": ["r²SCAN single point with band energies (10 atoms, 392 k-points, bands at 77 k-points): 12 s on 4 vCPUs (Intel Xeon).", "r²SCAN single point with band energies, 4 runs (10 atoms, 392 k-points): from 8 s (bands at 180 k-points) to 32 s (bands at 320 k-points) on 16 vCPUs (Intel Xeon), summing to 71 s.", "BoltzTraP2, band interpolation and Boltzmann transport, 3 runs (10 atoms, 11 bands): from 21 s (180 irreducible k-points) to 30 s (429 irreducible k-points) on 4 vCPUs (AMD EPYC), summing to 74 s.", "Together these used 25 vCPU-minutes."]}}